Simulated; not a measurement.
{"formula": "Ni3ZnSi5", "space_group": "C2/c", "property": "plasma frequency and Fermi velocity", "method": {"name": "r²SCAN", "program": "The DFT code and BoltzTraP2 26.3.1", "known_error": "In our tests on 28 metals, its plasma frequencies missed the measured ones by 13% in the median and were mostly too high, most of all in the magnets Fe and FeSn, at 1.7 and 2.6 times the measured."}, "notes": ["BoltzTraP2 interpolated the bands from 1842 irreducible k-points. The sums over the Fermi surface are at 300 K, without spin–orbit coupling. The plasma frequency is Drude's, unscreened. All electrons are taken to have one mean free path λ, which isn't calculated. Correlations that make electrons heavier are left out."], "structure": {"cell": {"a": 12.092, "b": 5.409, "c": 7.598, "beta": 108.43}, "sites": [["Ni", "4a", 0, 0, 0], ["Ni", "8f", 0.1731, 0.4881, 0.3368], ["Zn", "4e", 0, 0.7363, 0.25], ["Si", "4e", 0, 0.2478, 0.25], ["Si", "8f", 0.1641, 0.2533, 0.5856], ["Si", "8f", 0.1659, 0.2487, 0.0801]], "relaxed_in": "r²SCAN", "starting_structure": "a guess, made by putting other elements into another crystal's structure, and relaxing or resizing it with learned potentials"}, "values": {"plasma_frequency_eV": 5.29, "rms_fermi_velocity_1e5_m_per_s": 7.94, "resistivity_times_mean_free_path_1e-16_ohm_m2": 15.7, "lowest_plasma_frequency_eV": 4.72, "highest_plasma_frequency_eV": 5.85, "resistivity_times_mean_free_path_along_best_axis_1e-16_ohm_m2": 13.4, "resistivity_times_mean_free_path_along_worst_axis_1e-16_ohm_m2": 17.8}, "ground_state": {"method": "r²SCAN", "program": "dft", "energy_above_hull_meV_per_atom": 0, "magnetic_order": "none"}, "notes_on_the_results": {"notes": ["The plasma frequency is 5.85 eV at 13° from the normal to the ab plane, 5.24 at 13° from a and 4.72 along b, with a root mean square of 5.29. On their own k-mesh, these sums have 0.22 states per eV and atom at the Fermi level.", "The resistivity times λ is 13.4 × 10⁻¹⁶ Ω m² at 11° from the normal to the ab plane, 16.6 at 11° from a and 17.8 along b, with a harmonic mean of 15.7."]}, "run_times": {"this_property": ["r²SCAN single point with band energies, 8 runs (18 atoms, 240 k-points): from 19 s (bands at 86 k-points) to 54 s (bands at 921 k-points) on 16 vCPUs (AMD EPYC), summing to 5.0 min.", "BoltzTraP2, band interpolation and Boltzmann transport, 4 runs (18 atoms): from 8 s (6 bands, 86 irreducible k-points) to 24 s (6 bands, 1,842 irreducible k-points) on 4 vCPUs (AMD EPYC), summing to 50 s.", "Together these used 83 vCPU-minutes."]}}